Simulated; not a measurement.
{"formula": "K3RhO4", "space_group": "P-1", "property": "Bader charges", "method": {"name": "r²SCAN, with Bader's analysis of the density", "program": "our DFT code", "known_error": "In our tests on over 100 crystals, our DFT code's and VASP's mean charges of an element differed by 0.01 e in the median, and by about 0.3 e at most, in perchlorates, where our DFT code's match a calculation with all the electrons."}, "notes": ["Sites are numbered by element in the order of the structure's list, and are given only where an element's atoms differ by 0.05 e or more.", "A Bader charge is not an oxidation state: in a salt it's usually smaller, and in an alloy it also counts how the atoms share the space.", "Our own script averages the atoms' charges, and gives any maximum of the density on a bond between two like atoms of a non-metal or metalloid to those atoms."], "caution": "The crystal's structure or ground state is in some doubt; see the notes after the results.", "structure": {"cell": {"a": 6.238, "b": 6.33, "c": 7.432, "alpha": 102.96, "beta": 94.83, "gamma": 105.77}, "sites": [["K", "2i", 0.1608, 0.2864, 0.4601], ["K", "2i", 0.1635, 0.2762, 0.9758], ["K", "2i", 0.3336, 0.7249, 0.8415], ["Rh", "2i", 0.3472, 0.8162, 0.3251], ["O", "2i", 0.0605, 0.5765, 0.263], ["O", "2i", 0.2678, 0.976, 0.1648], ["O", "2i", 0.3284, 0.9192, 0.5732], ["O", "2i", 0.4999, 0.385, 0.7603]], "relaxed_in": "r²SCAN", "starting_structure": "a guess, made by putting other elements into another crystal's structure, and relaxing or resizing it with learned potentials"}, "values": {"mean_charges_e": {"K": 0.84, "Rh": 1.65, "O": -1.04}, "charges_of_unlike_sites_e": {"O1": -1.14, "O2": -1.04, "O3": -0.96, "O4": -1.02}, "mean_basin_volumes_Å3": {"K": 19.4, "Rh": 12.6, "O": 16.3}}, "ground_state": {"method": "r²SCAN", "program": "our DFT code", "energy_above_hull_meV_per_atom": 0, "magnetic_order": "none"}, "notes_on_the_results": {"notes": ["The remaining notes are on the crystal's structure and ground state.", "In our tests on compounds of Rh, Ir, Pd, Pt or Au with oxygen or a halogen, so narrow a gap in r²SCAN was typically 45 to 65% narrower than HSE06's, which may itself be too wide."]}, "run_times": {"this_property": ["Our DFT code, r²SCAN single point with Bader charges (16 atoms, 144 k-points): 14 s on 16 vCPUs (Intel Xeon)."]}}